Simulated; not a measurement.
{"series": "Paramagnetic pairs with Al on a site of Sn in rutile SnO₂, at the charge +1", "what_changes": "its partner (a small v is a vacancy)", "about": "These values are gathered from the members' own records, and the series may have further members that aren't given here. A pair of members is compared in the methods that have both. The methods disagree on it if two put it in opposite orders, each by more than any stated margin, and it's otherwise too close to tell if one is within that margin. Signs are counted likewise. A percentage is null where the mean size is within the margin. Agreement between methods doesn't show that they're right.", "quantities": [{"quantity": "the principal hyperfine coupling of ¹⁷O, for the shell and along the axis where it's largest in HSE06, in MHz", "methods_and_checks": ["These are calculated by DFT in VASP, in HSE06, a dielectric-dependent PBE0, r²SCAN and PBEsol, all at HSE06's static structure, with no spin–orbit coupling. Even in the hybrids, a small isotropic part can be off by tens of per cent or more for that reason, as each record's tests on radicals show. Each cell has one k-point. For the same spin density a coupling goes as 1/S. Against measured couplings, HSE06's median error in size was 7% for nuclei other than transition-metal guests' own, which passed our check, and 39% for those, which missed it: d³ and d⁵ ions were too small, and the d⁷ and d⁸ ions of Co, Ni and Cu too large."], "members": [{"member": "F_O, S = 1/2", "HSE06": -311.0, "DD-PBE0": -310.0, "r²SCAN": -297.0, "PBEsol": -157.0}, {"member": "Nb_Sn, S = 1/2", "HSE06": -311.0, "DD-PBE0": -310.0, "r²SCAN": -290.0, "PBEsol": -152.0}, {"member": "Sb_Sn, S = 1/2", "HSE06": -312.0, "DD-PBE0": -311.0, "r²SCAN": -294.0, "PBEsol": -156.0}, {"member": "Ta_Sn, S = 1/2", "HSE06": -311.0, "DD-PBE0": -310.0, "r²SCAN": -287.0, "PBEsol": -150.0}], "agreement": {"margin": 1.0, "all methods": {"on_each_member's_sign": {"agree": 4, "disagree": 0}, "on_each_pair's_order": {"agree": 0, "disagree": 0, "too_close_to_tell": 6}}, "DD-PBE0 against HSE06": {"on_each_member's_sign": {"agree": 4, "disagree": 0}, "on_each_pair's_order": {"agree": 0, "disagree": 0, "too_close_to_tell": 6}, "mean_difference": 1.0, "mean_absolute_difference_as_percent_of_the_mean_size": 0.3, "mean_absolute_difference_in_changes_between_members_as_percent_of_their_mean_size": null}, "r²SCAN against HSE06": {"on_each_member's_sign": {"agree": 4, "disagree": 0}, "on_each_pair's_order": {"agree": 0, "disagree": 0, "too_close_to_tell": 6}, "mean_difference": 19.2, "mean_absolute_difference_as_percent_of_the_mean_size": 6.2, "mean_absolute_difference_in_changes_between_members_as_percent_of_their_mean_size": null}, "PBEsol against HSE06": {"on_each_member's_sign": {"agree": 4, "disagree": 0}, "on_each_pair's_order": {"agree": 0, "disagree": 0, "too_close_to_tell": 6}, "mean_difference": 158.0, "mean_absolute_difference_as_percent_of_the_mean_size": 50.6, "mean_absolute_difference_in_changes_between_members_as_percent_of_their_mean_size": null}}}, {"quantity": "the principal hyperfine coupling of ¹¹⁹Sn, for the shell and along the axis where it's largest in HSE06, in MHz", "methods_and_checks": ["These are calculated by DFT in VASP, in HSE06, a dielectric-dependent PBE0, r²SCAN and PBEsol, all at HSE06's static structure, with no spin–orbit coupling. Even in the hybrids, a small isotropic part can be off by tens of per cent or more for that reason, as each record's tests on radicals show. Each cell has one k-point. For the same spin density a coupling goes as 1/S. Against measured couplings, HSE06's median error in size was 7% for nuclei other than transition-metal guests' own, which passed our check, and 39% for those, which missed it: d³ and d⁵ ions were too small, and the d⁷ and d⁸ ions of Co, Ni and Cu too large."], "members": [{"member": "F_O, S = 1/2", "HSE06": 101.0, "DD-PBE0": 101.0, "r²SCAN": 115.0, "PBEsol": 141.0}, {"member": "Nb_Sn, S = 1/2", "HSE06": 101.0, "DD-PBE0": 101.0, "r²SCAN": 113.0, "PBEsol": 124.0}, {"member": "Sb_Sn, S = 1/2", "HSE06": 121.0, "DD-PBE0": 121.0, "r²SCAN": 135.0, "PBEsol": 148.0}, {"member": "Ta_Sn, S = 1/2", "HSE06": 103.0, "DD-PBE0": 103.0, "r²SCAN": 115.0, "PBEsol": 124.0}], "agreement": {"margin": 1.0, "all methods": {"on_each_member's_sign": {"agree": 4, "disagree": 0}, "on_each_pair's_order": {"agree": 3, "disagree": 1, "too_close_to_tell": 2}}, "DD-PBE0 against HSE06": {"on_each_member's_sign": {"agree": 4, "disagree": 0}, "on_each_pair's_order": {"agree": 5, "disagree": 0, "too_close_to_tell": 1}, "mean_difference": 0.0, "mean_absolute_difference_as_percent_of_the_mean_size": 0.0, "mean_absolute_difference_in_changes_between_members_as_percent_of_their_mean_size": 0.0}, "r²SCAN against HSE06": {"on_each_member's_sign": {"agree": 4, "disagree": 0}, "on_each_pair's_order": {"agree": 4, "disagree": 0, "too_close_to_tell": 2}, "mean_difference": 13.0, "mean_absolute_difference_as_percent_of_the_mean_size": 12.2, "mean_absolute_difference_in_changes_between_members_as_percent_of_their_mean_size": 12.9}, "PBEsol against HSE06": {"on_each_member's_sign": {"agree": 4, "disagree": 0}, "on_each_pair's_order": {"agree": 3, "disagree": 1, "too_close_to_tell": 2}, "mean_difference": 27.8, "mean_absolute_difference_as_percent_of_the_mean_size": 26.1, "mean_absolute_difference_in_changes_between_members_as_percent_of_their_mean_size": 98.4}}}]}